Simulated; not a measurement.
{"subject": "Diffusion of N along the Σ5 (001) twist boundary of Ir (fcc)", "series": ["Solutes and the host's own atoms diffusing along the Σ5 (001) twist boundary of Ir (fcc), in which the moving element changes", "Diffusion of N along grain boundaries of Ir (fcc), in which the boundary changes", "Diffusion of N along the Σ5 (001) twist boundary of metals, in which the host changes"], "method": "Plane-wave PAW r²SCAN, at a cutoff of 570 eV, with no spin–orbit coupling, zero-point energy, tunnelling or entropy. The periodic cell has 140 sites and one defect, 8.6 Å from its images. Its size is fixed, as are the atoms at its second boundary, 13.7 Å away. The perfect crystal's cell has 108 sites, and meshes that are about as dense. A learned potential proposed the defect's forms and the hops between them, some of several atoms at once, within about 4.5 Å of the boundary. An optimiser of ours then relaxed on r²SCAN's forces the forms that might be lowest, and the forms and saddles of the lowest routes, aiming at 0.03 eV/Å, on 5 k-points and with a Gaussian smearing of 0.25 eV. Those runs had no spin. Hops in which atoms pass from site to site in a ring round the cell were left out. Each relaxed hop was traced from end to end, in steps that move no atom by more than about 1 Å, so a short one may have no points but its ends and its top. No frequencies were calculated. Each energy is a single point on 28 k-points, with a search for lower electronic states, extrapolated from a smearing of 0.15 eV. There the program solves a few k-points and interpolates to the rest, and the search's trials take a coarser mesh. The other methods are such single points on r²SCAN's deciding structures, on 28 k-points, scaled to their own volume of Ir: PBEsol (480 eV, lengths × 0.9959) and RPBE (480 eV, lengths × 1.011). Lengths, charges and moments are r²SCAN's. A route is a chain of hops that carries N on without end, at least partly along the named direction, and its migration barrier is its highest point over that defect's lowest form. Each activation energy counts from the lowest state in its own cell, so where the boundary binds the mover it can have a higher one than the crystal and still carry more. An activation energy adds the cost of forming that defect from the lowest state of N in the same cell, with the host's atoms taken from or given to the perfect crystal. N was made to travel only as an interstitial.", "known_errors": "In random cases without a gap, a second search, twice as hard and on another potential, changed the easiest direction's value by 0.03 eV on average (2% of the mean value), and by over 0.1 eV in 4 of 32, and the other direction's by 0.02 eV on average (1% of the mean value), and by over 0.1 eV in 3 of 32. In tests, mostly of metals' grain boundaries, a new search in a cell of about twice the area changed the easiest direction's value by 0.15 eV on average (8% of the mean value), and by over 0.1 eV in 7 of 12, and the other direction's by 0.13 eV on average (6% of the mean value), and by over 0.1 eV in 3 of 11. One ordered boundary or interface at 0 K isn't a real one, which is more disordered and has many routes.", "lab_check": "This sort missed its lab check, of activation energies in metals. Differences between guests in one metal were off by 0.41 eV, or 148% of their measured size. Differences between metals' self-diffusion were off by 0.50 eV, or 54% of their measured size. Most guests' measurements are of the triple product, which includes segregation, and were compared with the route's top over the guest in the perfect crystal. The median of three of our higher-energy boundaries stood for a polycrystal. Each was taken in its easiest direction, though a real polycrystal needs the harder ones too.", "clean_boundary": {"method": "r²SCAN", "crystal": "fcc", "sigma": 5, "disorientation_deg": 36.87, "energy_J_m2": 1.34, "excess_volume_A": 0.26, "work_of_separation_J_m2": 4.97, "roomiest_hole_radius_A": 2.02, "roomiest_hole_radius_in_the_bulk_A": 1.92, "repeat_in_coincidence_cells": 1, "found_by": "A search of 1,067 trials on interatomic potentials, ranked by the learned PET-MAD, varied the grains' slide, the boundary's number of atoms and its repeat, at the crystal's composition. r²SCAN relaxed the lowest candidates, and this is the lowest of those that ended soundly, or the simplest that ties with it."}, "in_the_perfect_crystal": [{"defect": "N on a site", "searched": {"PET-MAD": {"starts": 5, "forms": 1}, "r²SCAN": {"forms": 1}}, "forms": [{"form": "A", "N": {"neighbours_A": {"Ir": [1.96, 1.96, 1.96]}, "next_atom_beyond_those_A": 2.94, "Voronoi_volume_A3": 13.2, "from_the_nearest_Ir_site_A": 1.08, "Bader_charge_e": -0.76}, "over_the_lowest_form_eV": {"r²SCAN": 0.0}}], "lowest_form_over_the_lowest_state_of_N_here_eV": {"r²SCAN": 0.93, "PBEsol": 0.96, "RPBE": 0.81}}, {"defect": "N as an interstitial", "searched": {"PET-MAD": {"starts": 23, "forms": 2, "paths": 8}, "r²SCAN": {"forms": 2, "paths": 1}}, "forms": [{"form": "A", "N": {"neighbours_A": {"Ir": [1.9, 1.9, 1.9, 1.9]}, "next_atom_beyond_those_A": 3.2, "Voronoi_volume_A3": 10.3, "Bader_charge_e": -0.93}, "over_the_lowest_form_eV": {"r²SCAN": 0.0}}, {"form": "B", "N": {"neighbours_A": {"Ir": [2.04, 2.04, 2.04, 2.04, 2.04, 2.04]}, "next_atom_beyond_those_A": 3.37, "Voronoi_volume_A3": 8.5, "Bader_charge_e": -1.0}, "over_the_lowest_form_eV": {"r²SCAN": 1.35}}], "lowest_form_over_the_lowest_state_of_N_here_eV": {"r²SCAN": 0.0, "PBEsol": 0.0, "RPBE": 0.0}, "main_hops": [{"hop": 1, "between_forms": ["A", "B"], "atoms_that_move_A": [["N", 1.67]], "N_at_the_top": {"neighbours_A": {"Ir": [1.84, 1.84, 1.89]}, "next_atom_beyond_those_A": 2.37, "Voronoi_volume_A3": 9.4, "Bader_charge_e": -0.89}, "top_over_its_two_ends_eV": {"r²SCAN": [2.26, 0.91]}, "top_over_the_lowest_form_eV": {"r²SCAN": 2.26}}], "lowest_route_in_any_direction": {"hops_in_a_repeat": 2, "repeat_A": 2.72, "highest_hop": 1, "migration_barrier_eV": {"r²SCAN": 2.26, "PBEsol": 2.1, "RPBE": 2.01}}}], "at_the_boundary": [{"defect": "N on a site", "searched": {"PET-MAD": {"starts": 36, "forms": 20}, "r²SCAN": {"forms": 4}}, "forms": [{"form": "A", "N": {"height_A": 0.39, "neighbours_A": {"Ir": [1.94, 1.99, 2.07, 2.19]}, "next_atom_beyond_those_A": 2.92, "Voronoi_volume_A3": 13.0, "from_the_nearest_Ir_site_A": 1.1, "Bader_charge_e": -0.84}, "over_the_lowest_form_eV": {"r²SCAN": 0.0}}, {"form": "B", "N": {"height_A": 0.4, "neighbours_A": {"Ir": [1.95, 1.99, 2.07, 2.17]}, "next_atom_beyond_those_A": 2.91, "Voronoi_volume_A3": 12.9, "from_the_nearest_Ir_site_A": 1.09, "Bader_charge_e": -0.84}, "over_the_lowest_form_eV": {"r²SCAN": 0.01}}], "lowest_form_over_the_lowest_state_of_N_here_eV": {"r²SCAN": 0.92, "PBEsol": 0.99, "RPBE": 0.87}}, {"defect": "N as an interstitial", "searched": {"PET-MAD": {"starts": 136, "forms": 80, "paths": 712}, "r²SCAN": {"forms": 15, "paths": 15, "further_tops_looked_at": 21}}, "forms": [{"form": "A", "N": {"height_A": 0.0, "neighbours_A": {"Ir": [1.92, 1.92, 1.92, 1.93]}, "next_atom_beyond_those_A": 3.21, "Voronoi_volume_A3": 11.2, "Bader_charge_e": -0.91}, "over_the_lowest_form_eV": {"r²SCAN": 0.0}}, {"form": "B", "N": {"height_A": 0.0, "neighbours_A": {"Ir": [1.92, 1.92, 1.93, 1.93]}, "next_atom_beyond_those_A": 3.21, "Voronoi_volume_A3": 11.2, "Bader_charge_e": -0.91}, "over_the_lowest_form_eV": {"r²SCAN": 0.01}}, {"form": "C", "N": {"height_A": 0.03, "neighbours_A": {"Ir": [1.89, 1.92, 1.97, 1.99]}, "next_atom_beyond_those_A": 2.86, "Voronoi_volume_A3": 10.7, "Bader_charge_e": -0.91}, "over_the_lowest_form_eV": {"r²SCAN": 0.72}}, {"form": "D", "N": {"height_A": 0.03, "neighbours_A": {"Ir": [1.89, 1.92, 1.98, 1.99]}, "next_atom_beyond_those_A": 2.85, "Voronoi_volume_A3": 10.7, "Bader_charge_e": -0.91}, "over_the_lowest_form_eV": {"r²SCAN": 0.74}}, {"form": "E", "N": {"height_A": 0.46, "neighbours_A": {"Ir": [1.94, 2.0, 2.03, 2.08, 2.24]}, "next_atom_beyond_those_A": 2.6, "Voronoi_volume_A3": 9.6, "Bader_charge_e": -0.92}, "over_the_lowest_form_eV": {"r²SCAN": 1.31}}, {"form": "F", "N": {"height_A": 0.44, "neighbours_A": {"Ir": [1.95, 2.0, 2.03, 2.09, 2.23]}, "next_atom_beyond_those_A": 2.57, "Voronoi_volume_A3": 9.6, "Bader_charge_e": -0.92}, "over_the_lowest_form_eV": {"r²SCAN": 1.31}}], "lowest_form_over_the_lowest_state_of_N_here_eV": {"r²SCAN": 0.0, "PBEsol": 0.0, "RPBE": 0.0}, "main_hops": [{"hop": 1, "between_forms": ["B", "E"], "atoms_that_move_A": [["N", 1.33]], "N_at_the_top": {"height_A": 0.34, "neighbours_A": {"Ir": [1.88, 1.88, 1.93]}, "next_atom_beyond_those_A": 2.31, "Voronoi_volume_A3": 10.3, "Bader_charge_e": -0.87}, "top_over_its_two_ends_eV": {"r²SCAN": [1.45, 0.16]}, "top_over_the_lowest_form_eV": {"r²SCAN": 1.46}}, {"hop": 2, "between_forms": ["F", "B"], "atoms_that_move_A": [["N", 1.35]], "N_at_the_top": {"height_A": 0.34, "neighbours_A": {"Ir": [1.88, 1.88, 1.93]}, "next_atom_beyond_those_A": 2.32, "Voronoi_volume_A3": 10.3, "Bader_charge_e": -0.87}, "top_over_its_two_ends_eV": {"r²SCAN": [0.15, 1.45]}, "top_over_the_lowest_form_eV": {"r²SCAN": 1.46}}, {"hop": 3, "between_forms": ["C", "F"], "atoms_that_move_A": [["N", 1.91]], "N_at_the_top": {"height_A": 0.2, "neighbours_A": {"Ir": [1.83, 1.84, 1.93]}, "next_atom_beyond_those_A": 2.42, "Voronoi_volume_A3": 11.1, "Bader_charge_e": -0.87}, "top_over_its_two_ends_eV": {"r²SCAN": [1.05, 0.46]}, "top_over_the_lowest_form_eV": {"r²SCAN": 1.77}}, {"hop": 4, "between_forms": ["D", "E"], "atoms_that_move_A": [["N", 1.92]], "N_at_the_top": {"height_A": 0.2, "neighbours_A": {"Ir": [1.83, 1.84, 1.93]}, "next_atom_beyond_those_A": 2.42, "Voronoi_volume_A3": 11.1, "Bader_charge_e": -0.87}, "top_over_its_two_ends_eV": {"r²SCAN": [1.04, 0.47]}, "top_over_the_lowest_form_eV": {"r²SCAN": 1.78}}], "lowest_route_along_[310]": {"hops_in_a_repeat": 6, "repeat_A": {"[310]": 6.08, "[-130]": 6.08}, "highest_hop": 4, "migration_barrier_eV": {"r²SCAN": 1.78, "PBEsol": 1.76, "RPBE": 1.58}}, "lowest_route_along_[-130]": {"hops_in_a_repeat": 6, "repeat_A": {"[310]": 6.08, "[-130]": 6.08}, "highest_hop": 4, "migration_barrier_eV": {"r²SCAN": 1.78, "PBEsol": 1.76, "RPBE": 1.58}}}], "result": {"in the perfect crystal": {"carried_in_r²SCAN_by": "N as an interstitial", "activation_energy_eV": {"r²SCAN": 2.26, "PBEsol": 2.1, "RPBE": 2.01}}, "along [310]": {"carried_in_r²SCAN_by": "N as an interstitial", "activation_energy_eV": {"r²SCAN": 1.78, "PBEsol": 1.76, "RPBE": 1.58}}, "along [-130]": {"carried_in_r²SCAN_by": "N as an interstitial", "activation_energy_eV": {"r²SCAN": 1.78, "PBEsol": 1.76, "RPBE": 1.58}}, "segregation_energy_eV_negative_if_bound": {"r²SCAN": -1.57, "PBEsol": -1.7, "RPBE": -1.48}, "easiest_top_over_the_lowest_state_in_the_perfect_crystal_eV": {"r²SCAN": 0.21, "PBEsol": 0.06, "RPBE": 0.1}, "easiest_direction_less_the_perfect_crystal_eV": {"r²SCAN": -0.48, "PBEsol": -0.35, "RPBE": -0.43}, "agreement": "The methods agree on the sign. In r²SCAN, PBEsol and RPBE the activation energy is lower along the boundary. They span 0.13 eV, or 27% of the largest.", "with_the_segregation_energy_counted": {"about": "That difference plus the segregation energy is the change in the activation energy of the flux of N, while it's dilute and in equilibrium with the perfect crystal. A strongly bound one soon fills its sites, and then gains less.", "easiest_direction_less_the_perfect_crystal_eV": {"r²SCAN": -2.05, "PBEsol": -2.04, "RPBE": -1.91}, "agreement": "The methods agree on the sign. In r²SCAN, PBEsol and RPBE that flux has a lower activation energy along the boundary. They span 0.14 eV, or 7% of the largest."}, "log10_rates": {"about": "The common logarithm of (kT/h) exp(−E/kT), per second, with that activation energy as E. The prefactor is assumed, and entropies and correlation are left out, so it may be off by a few powers of ten.", "at_100_C": {"easiest direction": {"r²SCAN": -11.2, "PBEsol": -10.9, "RPBE": -8.4, "spread": 2.8}, "perfect crystal": {"r²SCAN": -17.6, "PBEsol": -15.5, "RPBE": -14.3, "spread": 3.3}}, "at_400_C": {"easiest direction": {"r²SCAN": -0.2, "PBEsol": -0.0, "RPBE": 1.3, "spread": 1.5}, "perfect crystal": {"r²SCAN": -3.8, "PBEsol": -2.6, "RPBE": -1.9, "spread": 1.9}}}}, "structures": {"of": "N as an interstitial, at the boundary, relaxed in r²SCAN", "cell_A": [[6.0794, 6.0794, 0.0], [-6.0794, 6.0794, 0.0], [-1.2228, -2.4329, 27.4378]], "boundary_at_z_A": 13.72, "symbols": "Ir Ir Ir Ir Ir Ir Ir Ir Ir Ir Ir Ir Ir Ir Ir Ir Ir Ir Ir Ir Ir Ir Ir Ir Ir Ir Ir Ir Ir Ir Ir Ir Ir Ir Ir Ir Ir Ir Ir Ir Ir Ir Ir Ir Ir Ir Ir Ir Ir Ir Ir Ir Ir Ir Ir Ir Ir Ir Ir Ir Ir Ir Ir Ir Ir Ir Ir Ir Ir Ir Ir Ir Ir Ir Ir Ir Ir Ir Ir Ir Ir Ir Ir Ir Ir Ir Ir Ir Ir Ir Ir Ir Ir Ir Ir Ir Ir Ir Ir Ir Ir Ir Ir Ir Ir Ir Ir Ir Ir Ir Ir Ir Ir Ir Ir Ir Ir Ir Ir Ir Ir Ir Ir Ir Ir Ir Ir Ir Ir Ir Ir Ir Ir Ir Ir Ir Ir Ir Ir Ir N", "lowest_form_A": [[-0.0, 0.0, 0.86], [2.44, 1.23, 1.17], [3.64, 4.85, 1.17], [4.85, 2.44, 1.17], [1.23, 3.64, 1.17], [4.26, -0.62, 26.27], [-0.62, 1.84, 26.27], [0.59, -1.84, 26.27], [3.05, 3.05, 26.27], [1.82, 0.61, 26.57], [-0.0, 6.08, 0.86], [2.44, 7.31, 1.17], [3.64, 10.93, 1.17], [4.85, 8.52, 1.17], [1.23, 9.71, 1.17], [4.26, 5.46, 26.27], [-0.62, 7.92, 26.27], [0.59, 4.24, 26.27], [3.05, 9.13, 26.27], [1.82, 6.69, 26.57], [0.61, 1.81, 3.0], [5.48, 4.27, 3.0], [1.81, 5.47, 3.0], [4.27, 0.61, 3.0], [3.04, 3.04, 3.04], [1.2, 3.65, 4.93], [2.44, 1.2, 4.93], [3.64, 4.88, 4.93], [4.88, 2.44, 4.93], [0.0, 0.0, 4.93], [5.46, 4.26, 6.85], [0.62, 1.82, 6.85], [3.04, 3.04, 6.85], [1.82, 5.46, 6.85], [4.26, 0.62, 6.84], [0.0, -0.0, 8.77], [1.21, 3.64, 8.78], [4.86, 2.44, 8.76], [3.64, 4.88, 8.78], [2.43, 1.2, 8.76], [3.04, 3.02, 10.65], [1.81, -0.6, 10.7], [5.48, 4.26, 10.7], [0.61, 1.8, 10.71], [4.27, 0.6, 10.7], [4.86, 2.42, 12.54], [2.45, 1.23, 12.54], [3.64, 4.69, 12.54], [1.22, 3.62, 12.54], [0.05, 0.02, 12.83], [3.02, 3.0, 14.62], [1.81, 0.6, 14.9], [0.57, 4.26, 14.9], [-0.58, 1.82, 14.9], [4.26, -0.6, 14.9], [4.86, 3.64, 16.74], [1.23, 2.43, 16.73], [3.64, 1.22, 16.74], [2.43, -1.23, 16.74], [0.02, 0.0, 16.8], [3.04, 3.04, 18.66], [4.23, -0.61, 18.68], [0.6, 4.25, 18.66], [-0.61, 1.83, 18.66], [1.84, 0.61, 18.69], [4.86, 3.66, 20.59], [2.43, -1.22, 20.6], [3.65, 1.23, 20.6], [1.2, 2.42, 20.59], [-0.01, -0.01, 20.6], [3.02, 3.04, 22.51], [-0.62, 1.81, 22.51], [0.62, -1.83, 22.51], [4.25, -0.6, 22.51], [1.82, 0.61, 22.52], [4.86, 3.64, 24.4], [2.43, -1.21, 24.44], [3.63, 1.22, 24.45], [1.21, 2.42, 24.45], [0.01, 0.0, 24.45], [0.61, 7.89, 3.0], [5.48, 10.35, 3.0], [1.81, 11.55, 3.0], [4.27, 6.69, 3.0], [3.04, 9.12, 3.04], [1.21, 9.73, 4.93], [2.44, 7.28, 4.93], [3.65, 10.96, 4.93], [4.88, 8.51, 4.93], [0.0, 6.08, 4.93], [5.46, 10.33, 6.86], [0.62, 7.9, 6.85], [3.04, 9.12, 6.85], [1.82, 11.54, 6.84], [4.26, 6.7, 6.85], [0.0, 6.09, 8.77], [1.22, 9.72, 8.76], [4.87, 8.51, 8.78], [3.65, 10.96, 8.76], [2.44, 7.28, 8.78], [3.04, 9.14, 10.65], [1.8, 5.48, 10.71], [5.48, 10.36, 10.71], [0.6, 7.9, 10.7], [4.28, 6.68, 10.71], [4.86, 8.54, 12.54], [2.44, 7.47, 12.53], [3.64, 10.93, 12.54], [1.23, 9.74, 12.54], [-0.04, 6.06, 12.83], [3.05, 9.16, 14.62], [1.64, 6.68, 14.9], [0.62, 10.34, 14.9], [-0.63, 7.9, 14.9], [4.43, 5.48, 14.9], [4.84, 9.72, 16.73], [1.22, 8.52, 16.75], [3.64, 7.31, 16.74], [2.43, 4.84, 16.74], [-0.02, 6.08, 16.8], [3.03, 9.12, 18.66], [4.24, 5.48, 18.66], [0.6, 10.34, 18.69], [-0.61, 7.9, 18.68], [1.83, 6.68, 18.67], [4.86, 9.73, 20.58], [2.43, 4.86, 20.59], [3.65, 7.3, 20.59], [1.21, 8.5, 20.59], [0.0, 6.07, 20.6], [3.03, 9.12, 22.51], [-0.62, 7.89, 22.51], [0.62, 4.25, 22.51], [4.25, 5.48, 22.51], [1.82, 6.69, 22.52], [4.86, 9.72, 24.4], [2.43, 4.87, 24.44], [3.63, 7.29, 24.45], [1.22, 8.5, 24.45], [0.01, 6.08, 24.45], [3.04, 6.08, 13.72]], "top_of_the_easiest_route_A": [[-0.0, 0.0, 0.86], [2.44, 1.23, 1.17], [3.64, 4.85, 1.17], [4.85, 2.44, 1.17], [1.23, 3.64, 1.17], [4.26, -0.62, 26.27], [-0.62, 1.84, 26.27], [0.59, -1.84, 26.27], [3.05, 3.05, 26.27], [1.82, 0.61, 26.57], [-0.0, 6.08, 0.86], [2.44, 7.31, 1.17], [3.64, 10.93, 1.17], [4.85, 8.52, 1.17], [1.23, 9.71, 1.17], [4.26, 5.46, 26.27], [-0.62, 7.92, 26.27], [0.59, 4.24, 26.27], [3.05, 9.13, 26.27], [1.82, 6.69, 26.57], [0.6, 1.82, 3.0], [5.47, 4.28, 2.99], [1.8, 5.49, 2.99], [4.26, 0.62, 2.99], [3.03, 3.05, 3.03], [1.19, 3.67, 4.92], [2.42, 1.23, 4.92], [3.63, 4.9, 4.92], [4.86, 2.46, 4.92], [-0.01, 0.03, 4.93], [5.44, 4.3, 6.84], [0.6, 1.86, 6.84], [3.02, 3.08, 6.83], [1.8, 5.49, 6.84], [4.24, 0.65, 6.84], [-0.03, 0.05, 8.74], [1.18, 3.69, 8.77], [4.84, 2.47, 8.76], [3.6, 4.93, 8.74], [2.41, 1.27, 8.74], [3.01, 3.09, 10.66], [1.79, -0.51, 10.64], [5.38, 4.33, 10.63], [0.58, 1.86, 10.7], [4.24, 0.66, 10.7], [4.82, 2.5, 12.55], [2.42, 1.28, 12.54], [3.6, 4.9, 12.54], [1.21, 3.68, 12.54], [-0.02, 0.08, 12.84], [3.05, 3.0, 14.58], [1.87, 0.52, 14.88], [0.63, 4.22, 14.92], [-0.49, 1.72, 14.89], [4.31, -0.66, 14.9], [4.85, 3.59, 16.76], [1.26, 2.38, 16.74], [3.66, 1.16, 16.75], [2.47, -1.28, 16.75], [0.04, -0.08, 16.77], [3.06, 2.99, 18.68], [4.26, -0.65, 18.68], [0.65, 4.2, 18.7], [-0.58, 1.79, 18.69], [1.85, 0.56, 18.68], [4.88, 3.62, 20.6], [2.44, -1.25, 20.6], [3.67, 1.19, 20.6], [1.23, 2.39, 20.6], [0.01, -0.04, 20.61], [3.04, 3.02, 22.52], [-0.6, 1.79, 22.52], [0.63, -1.85, 22.52], [4.27, -0.62, 22.51], [1.83, 0.58, 22.52], [4.86, 3.64, 24.41], [2.44, -1.22, 24.45], [3.64, 1.2, 24.45], [1.22, 2.41, 24.45], [0.02, -0.01, 24.45], [0.6, 7.9, 2.99], [5.47, 10.36, 2.99], [1.8, 11.56, 2.99], [4.26, 6.7, 2.99], [3.03, 9.13, 3.03], [1.19, 9.75, 4.93], [2.42, 7.31, 4.92], [3.63, 10.98, 4.92], [4.86, 8.54, 4.92], [-0.02, 6.1, 4.92], [5.44, 10.37, 6.84], [0.6, 7.93, 6.84], [3.02, 9.15, 6.84], [1.8, 11.57, 6.84], [4.24, 6.74, 6.84], [-0.02, 6.12, 8.76], [1.18, 9.77, 8.76], [4.85, 8.56, 8.76], [3.63, 11.0, 8.76], [2.41, 7.33, 8.77], [3.03, 9.18, 10.66], [1.78, 5.53, 10.71], [5.45, 10.39, 10.71], [0.56, 7.93, 10.67], [4.23, 6.74, 10.7], [4.84, 8.57, 12.55], [2.43, 7.31, 12.55], [3.62, 11.02, 12.51], [1.14, 9.88, 12.34], [-0.0, 6.11, 12.88], [3.34, 8.98, 14.82], [1.81, 6.58, 14.9], [0.5, 10.28, 14.91], [-0.64, 7.81, 14.91], [4.28, 5.43, 14.9], [4.92, 9.68, 16.78], [1.23, 8.44, 16.79], [3.69, 7.24, 16.77], [2.46, 4.81, 16.75], [0.03, 6.02, 16.8], [3.06, 9.07, 18.68], [4.27, 5.43, 18.69], [0.62, 10.28, 18.68], [-0.6, 7.87, 18.68], [1.86, 6.64, 18.69], [4.88, 9.7, 20.59], [2.46, 4.83, 20.61], [3.67, 7.27, 20.6], [1.22, 8.47, 20.6], [0.02, 6.04, 20.6], [3.04, 9.1, 22.51], [-0.6, 7.87, 22.52], [0.63, 4.23, 22.52], [4.27, 5.46, 22.52], [1.83, 6.66, 22.52], [4.86, 9.72, 24.41], [2.44, 4.86, 24.45], [3.64, 7.28, 24.45], [1.22, 8.49, 24.45], [0.01, 6.07, 24.45], [1.75, -2.97, 13.92]]}, "run_times": ["search for forms and paths on the learned potential PET-MAD, 18 runs (108 to 141 atoms): 3 to 1,851 s each on 8 vCPUs (AMD EPYC, Intel Xeon).", "search for forms and paths on the learned potential PET-MAD (141 atoms): 6,903 s on 16 vCPUs (AMD EPYC).", "r²SCAN relaxations of forms, paths and saddles in the DFT code, 49 runs (140 to 141 atoms): 95 to 1,841 s each on 16 vCPUs (AMD EPYC, AMD EPYC 9755, Intel Xeon, Intel Xeon 6975P-C, Intel Xeon Platinum 8259CL, Intel Xeon Platinum 8488C).", "r²SCAN single point, with a search for lower electronic states, in the DFT code (140 atoms): 974 s on 16 vCPUs (Intel Xeon).", "r²SCAN single point, with a search for lower electronic states, in the DFT code, 15 runs (108 to 141 atoms): 39 to 88 s each on one H100.", "PBEsol stresses of the perfect crystal, for its lattice, in the DFT code (1 atoms): 5 s on 16 vCPUs (AMD EPYC).", "PBEsol single point, with a search for lower electronic states, in the DFT code, 9 runs (108 to 141 atoms): 26 to 48 s each on one H100.", "RPBE stresses of the perfect crystal, for its lattice, in the DFT code (1 atoms): 5 s on 16 vCPUs (AMD EPYC).", "RPBE single point, with a search for lower electronic states, in the DFT code, 9 runs (108 to 141 atoms): 23 to 33 s each on one H100.", "r²SCAN single point, with a search for lower electronic states, in the DFT code, 2 runs (108 to 140 atoms): 49 to 59 s each on one H200.", "PBEsol single point, with a search for lower electronic states, in the DFT code (140 atoms): 599 s on 16 vCPUs (Intel Xeon).", "RPBE single point, with a search for lower electronic states, in the DFT code (140 atoms): 738 s on 16 vCPUs (Intel Xeon).", "r²SCAN relaxations of forms, paths and saddles in the DFT code, 4 runs (108 to 109 atoms): 293 to 2,140 s each on 8 vCPUs (AMD EPYC, Intel Xeon).", "PBEsol single point, with a search for lower electronic states, in the DFT code (108 atoms): 20 s on one H200.", "RPBE single point, with a search for lower electronic states, in the DFT code (108 atoms): 27 s on one H200."]}